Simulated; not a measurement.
{"series": "F at the Σ9 (114)[1-10] symmetric tilt boundary of bcc metals", "what_changes": "the host", "about": "These values are gathered from the members' own records, and the series may have further members that aren't given here. A pair of members is compared in the methods that have both. The methods disagree on it if two put it in opposite orders, each by more than any stated margin, and it's otherwise too close to tell if one is within that margin. Signs are counted likewise. A percentage is null where the mean size is within the margin. Agreement between methods doesn't show that they're right.", "quantities": [{"quantity": "segregation energy, in eV: the guest's lowest form at the boundary less its lowest in the bulk, so negative where it's bound", "methods_and_checks": ["r²SCAN relaxations, from a learned potential's search, with the other methods as single points on those structures, scaled to their own lattices. They're at 0 K, with one guest in a small periodic cell. In our tests on 14 cases in metals, twice the area moved the lowest segregation energy by 0.04 eV on average (6% of the mean size, and at most 0.20 eV), and the change in the work of separation by 0.05 eV on average (5% of the mean size, and at most 0.39 eV). Harder searches on other potentials found a form over 0.05 eV lower, in the bulk or at the boundary, in none of 40 random cases, and on the faces in 1 of 40. This sort missed its lab check, of segregation energies in metals. Differences between guests' enthalpies in one metal were off by 0.43 eV, or 139% of their measured size. The median of three of our higher-energy boundaries stood for a polycrystal. Ours is the lowest site's energy at 0 K, while a measurement is made hot, and averages over many sites."], "members": [{"member": "Mo", "r²SCAN": -2.78, "PBEsol": -2.66, "RPBE": -2.52}, {"member": "W", "r²SCAN": -3.48, "PBEsol": -3.27, "RPBE": -3.13}], "agreement": {"margin": 0.05, "all methods": {"on_each_member's_sign": {"agree": 2, "disagree": 0}, "on_each_pair's_order": {"agree": 1, "disagree": 0}}, "PBEsol against r²SCAN": {"on_each_member's_sign": {"agree": 2, "disagree": 0}, "on_each_pair's_order": {"agree": 1, "disagree": 0}, "mean_difference": 0.165, "mean_absolute_difference_as_percent_of_the_mean_size": 5.3, "mean_absolute_difference_in_changes_between_members_as_percent_of_their_mean_size": 12.9}, "RPBE against r²SCAN": {"on_each_member's_sign": {"agree": 2, "disagree": 0}, "on_each_pair's_order": {"agree": 1, "disagree": 0}, "mean_difference": 0.305, "mean_absolute_difference_as_percent_of_the_mean_size": 9.7, "mean_absolute_difference_in_changes_between_members_as_percent_of_their_mean_size": 12.9}}}, {"quantity": "change in the ideal work of separation, in eV for each guest, when the boundary is parted into two free faces, with the guest in its lowest form on or just under either face", "methods_and_checks": ["r²SCAN relaxations, from a learned potential's search, with the other methods as single points on those structures, scaled to their own lattices. They're at 0 K, with one guest in a small periodic cell. In our tests on 14 cases in metals, twice the area moved the lowest segregation energy by 0.04 eV on average (6% of the mean size, and at most 0.20 eV), and the change in the work of separation by 0.05 eV on average (5% of the mean size, and at most 0.39 eV). Harder searches on other potentials found a form over 0.05 eV lower, in the bulk or at the boundary, in none of 40 random cases, and on the faces in 1 of 40. This sort passed its lab check, of the sign of a guest's effect on cohesion in metals. Most of those measurements are loose, and the size of the change is unchecked."], "members": [{"member": "Mo", "r²SCAN": -3.02, "PBEsol": -3.06, "RPBE": -3.16}, {"member": "W", "r²SCAN": -3.82, "PBEsol": -3.74, "RPBE": -4.03}], "agreement": {"margin": 0.05, "all methods": {"on_each_member's_sign": {"agree": 2, "disagree": 0}, "on_each_pair's_order": {"agree": 1, "disagree": 0}}, "PBEsol against r²SCAN": {"on_each_member's_sign": {"agree": 2, "disagree": 0}, "on_each_pair's_order": {"agree": 1, "disagree": 0}, "mean_difference": 0.02, "mean_absolute_difference_as_percent_of_the_mean_size": 1.8, "mean_absolute_difference_in_changes_between_members_as_percent_of_their_mean_size": 15.0}, "RPBE against r²SCAN": {"on_each_member's_sign": {"agree": 2, "disagree": 0}, "on_each_pair's_order": {"agree": 1, "disagree": 0}, "mean_difference": -0.175, "mean_absolute_difference_as_percent_of_the_mean_size": 5.1, "mean_absolute_difference_in_changes_between_members_as_percent_of_their_mean_size": 8.8}}}]}